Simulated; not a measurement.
{"material": "P6₃/mmc Ta₂GaC(0001) on F-43m CdS(111)A", "family": "metals on semiconductors and insulators", "design": {"substrate": "CdS F-43m", "film": "Ta2GaC", "fit": 1}, "method": "One abrupt interface between two stoichiometric slabs in vacuum, at 0 K, with the film strained to the substrate. Indices are on the axes of each space group's standard setting. Each crystal was relaxed beforehand in r²SCAN+rVV10 in VASP. The learned potential PET-MAD ranked its faces and endings, and with D3 chose the arrangement, and but for magnetic metals and some other magnets set the film's thinning and inner displacements and each slab's far face, which DFT holds as they are. r²SCAN+rVV10 in our DFT code (PAW, 480 eV, dipole correction) relaxed up to 6 Å on each side of the interface, and the same atoms of each slab alone, for up to three pairs of endings. The values are those of the pair with the highest work of separation less the cost of its two cuts, which is the potential's less what the bare slabs gain in DFT. Band edges are those of the unstrained bulk crystals in HSE06, plus any spin–orbit shift from r²SCAN in VASP, lined up by the atoms' potentials in each slab's middle, and followed to the interface along any field there.", "check_against_measurements": {"summary": "The barriers were compared with published measurements on 249 pairs, whatever face was measured and with a pair's two barriers related by its measured gap, and were 0.45 eV off for electrons and 0.53 for holes (root mean square), with the largest misses on wide gaps. Their differences between two substrates under one metal beat predicting none, though for electrons only narrowly without the gaps of over 5 eV, but those between two metals on one substrate didn't: they were 0.44 eV off against 0.38, though 70% of those measured at 0.2 eV or more had the right sign. The works were compared with those of 62 pairs, mostly from liquid drops on ceramics or glass and then raised by 28% (the median by which the solid metals' calculated surface energies exceed their liquids' measured surface tensions), and were 0.76 J/m² too high on average, most of all on nitrides, SiC and diamond, and their differences were worse than predicting none (1.04 against 0.54 J/m²). The dipole is unchecked. Where two metals' barriers were calculated to differ by 0.65 eV or more, the measured difference was typically a third of that, so a ranking of metals is the calculation's, and may not hold in real contacts. The 25 electron barriers that were calculated at 0.6 eV or less, with 1.5 eV or more for holes, were 0.5 eV too low on average. About a fifth of the library was added after this comparison: most of its magnets, ordered alloys and semimetals, every crystal of over 24 atoms, and those with Pr, Nd or a noble gas. Eleven electron barriers with those metals, seven of them Cr's, were then 0.77 eV off, or 0.43 without Cr on BN, which was 2.2 eV too low. Three more were stopped unfinished.", "properties": {"electron barrier": {"bar": "missed, with an error in a change of substrate of 0.63 eV, against a bar of 0.40 and 1.31 for predicting no change", "least_change_taken_as_resolved": "0.65 eV"}, "hole barrier": {"bar": "missed, with an error in a change of substrate of 0.80 eV, against a bar of 0.40 and 1.71 for predicting no change", "least_change_taken_as_resolved": "0.8 eV"}}, "failed": {"a barrier's change between two metals on one substrate": "an error of 0.44 eV, against a bar of 0.40 and 0.38 for predicting no change", "work of separation": "an error in a change of 1.04 J/m², against a bar of 0.45 and 0.54 for predicting no change"}}, "known_limit": "Against measurements of liquid metals on crystals with a gap, this method's works of separation did worse than predicting no change. They are those of ideal, clean faces, and can be many times the measured ones, above all on diamond, SiC and nitrides. Our DFT code often warns that a k-mesh, which is shifted off Γ, lacks the crystal's symmetry. For 107 bulk crystals with that warning, the HSE06 gaps were within 0.1 eV of VASP's. Its effect on the slabs is untested.", "warnings": ["Nothing tests how far the two crystals would react in time, or whether this interface could be grown. Other faces, endings or oxygen contents can give very different values."], "caution": "Some of these results are doubtful; see the notes after them.", "substrate": {"formula": "CdS", "space_group": "F-43m", "lattice_lengths_A": [5.862, 5.862, 5.862], "face": "(111)A", "cells_in_the_ending": 4, "outer_planes_before_relaxing": "Cd₃, S₄ at 0.8 Å", "on_the_relaxed_bare_face": "each element's outermost atom lies at a depth of 0.0 Å for Cd and 0.1 Å for S", "hse06_gap_eV": 2.11, "r2scan_rvv10_gap_without_spin_orbit_coupling_eV": 1.5, "spin_orbit_coupling_included": true, "bare_ionisation_energy_eV": 6.07, "bare_electron_affinity_eV": 3.96}, "film": {"formula": "Ta2GaC", "space_group": "P6_3/mmc", "lattice_lengths_A": [3.097, 3.097, 13.534], "face": "(0001)", "cells_in_the_ending": 1, "outer_planes_before_relaxing": "Ta, C at 1.2 Å, Ta at 2.5 Å", "on_the_relaxed_bare_face": "each element's outermost atom lies at a depth of 0.0 Å for Ta, 1.2 Å for C and 4.5 Å for Ga", "note": "The lattice lengths are the unstrained crystal's, and the bare levels the strained film's.", "bare_work_function_eV": 5.04}, "fit": "7 cells of Ta₂GaC(0001) on 4 of CdS(111)A, with [41-50] along [10-1], in 59.5 Å² and 112 atoms; the film is strained by +1.2% and +1.2% in the plane and −1.1% along its normal", "values": {"electron_barrier_eV": 0.16, "hole_barrier_eV": 1.95, "work_of_separation_J_per_m2": 3.09, "shortest_distance_across_A": 2.47, "interface_dipole_eV": 0.91}, "standard_errors": {"electron_barrier_eV": 0.2, "hole_barrier_eV": 0.2, "interface_dipole_eV": 0.2}, "definitions": {"electron_barrier_eV": "The substrate's conduction edge less the Fermi level.", "hole_barrier_eV": "The Fermi level less the substrate's valence edge.", "work_of_separation_J_per_m2": "The energy to part the interface into two relaxed slabs, with the film still strained.", "shortest_distance_across_A": "The shortest distance between an atom of the substrate and one of the film.", "interface_dipole_eV": "How far joining raises the film's levels against the substrate's, from where a common vacuum level puts them.", "standard_errors": "Rough allowances for tied endings, a field in a slab, charge in r²SCAN's bands or a semimetal's gap on the k-mesh. They aren't statistical, and leave out the method's own error."}, "search": ["the learned potential PET-MAD, with D3's dispersion, relaxed 64 placings of 4 pairs of endings, and has a work of separation of 3.32 J/m² for this one", "CdS(111)A is made neutral by a partly filled outer plane, and ends, before relaxing and in 4 cells of its face, in Cd₃, S₄ at 0.8 Å", "Ta₂GaC ends, before relaxing and in one cell of its face, in Ta, C at 1.2 Å, Ta at 2.5 Å"], "other_endings": ["in the same DFT with CdS ending in S, Cd₄ at 2.5 Å, which ranks 0.97 J/m² behind: electron barrier 0.96 eV, hole barrier 1.15 eV, dipole −0.45 eV and work of separation 2.22 J/m², with a bare ionisation energy of 6.64 eV for CdS and Ta–S nearest across (its joined cell's furthest atom, of S, moved 2.11 Å; less sure, for a rearranged joined cell and a rearranged bare slab)"], "bonding": "shortest distance across 2.47 Å (Ta–S, the film's atom first); contacts within 1.17 times their covalent radii and 0.7 Å of both atoms' shortest: Ta–S 20.2 per nm² at 2.47–2.53 Å, Ta–Cd 13.4 per nm² at 2.96–3.10 Å", "structure": {"cell_A": [[8.29, 0.0, 0.0], [-4.145, 7.179, 0.0], [0.0, 0.0, 48.0]], "symbols": "Cd S S S S Cd Cd Cd Cd S S S S Cd Cd Cd Cd S S S S Cd Cd Cd Cd S S S S Cd Cd Cd Cd S S S S Cd Cd Cd Cd S S S S Cd Cd Cd Cd S S S S Cd Cd Cd Ga Ta C Ta Ga Ta C Ta Ga Ta C Ta Ga Ta C Ta Ga Ta C Ta Ga Ta C Ta Ga Ta C Ta Ga Ta C Ta Ga Ta C Ta Ga Ta C Ta Ga Ta C Ta Ga Ta C Ta Ga Ta C Ta Ga Ta C Ta", "substrate_atoms": 56, "positions_from_the_learned_potential_A": [[2.06, 1.18, 6.6], [2.07, 5.98, 7.41], [4.05, 2.34, 7.56], [-2.07, 6.07, 7.59], [0.08, 2.34, 7.58], [3.98, 7.07, 8.53], [6.21, 3.57, 8.22], [0.17, 7.08, 8.53], [2.07, 3.78, 8.52], [4.14, 7.18, 11.04], [6.22, 3.59, 10.83], [0.0, 7.18, 11.03], [2.07, 3.6, 11.03], [2.07, 1.2, 11.81], [-0.0, 4.79, 11.81], [6.22, 1.2, 11.81], [4.15, 4.79, 11.81], [2.07, 1.2, 14.35], [-0.0, 4.79, 14.35], [6.22, 1.2, 14.35], [4.15, 4.79, 14.35], [4.15, 2.39, 15.2], [2.07, 5.98, 15.2], [-0.0, 2.39, 15.2], [-2.07, 5.98, 15.2], [4.15, 2.39, 17.73], [2.07, 5.98, 17.73], [-0.0, 2.39, 17.73], [-2.07, 5.98, 17.73], [-2.07, 3.59, 18.58], [-0.0, 0.0, 18.58], [2.07, 3.59, 18.58], [4.15, 0.0, 18.58], [-2.07, 3.59, 21.12], [-0.0, 0.0, 21.12], [2.07, 3.59, 21.12], [4.15, 0.0, 21.12], [0.0, 4.79, 21.97], [2.07, 1.2, 21.97], [4.15, 4.79, 21.97], [6.22, 1.2, 21.97], [0.1, 4.77, 24.43], [1.96, 1.14, 24.49], [4.2, 4.79, 24.6], [6.11, 1.21, 24.56], [2.11, 6.0, 25.28], [3.98, 2.37, 25.3], [-1.95, 5.9, 25.48], [-0.11, 2.46, 25.42], [1.27, 4.89, 28.43], [3.7, 2.82, 28.37], [4.37, 5.98, 28.44], [6.08, 0.83, 28.44], [-1.38, 3.9, 27.7], [-1.11, 6.87, 27.87], [0.7, 1.73, 27.88], [0.76, 1.82, 41.4], [-1.02, 2.16, 39.3], [0.16, 3.53, 38.08], [0.75, 1.82, 36.84], [-1.02, 2.16, 34.71], [0.76, 1.84, 32.57], [0.17, 3.53, 31.39], [-1.06, 2.16, 30.21], [6.09, 0.79, 41.4], [4.31, 1.14, 39.3], [5.49, 2.5, 38.08], [6.08, 0.79, 36.84], [4.31, 1.13, 34.71], [6.07, 0.77, 32.57], [5.48, 2.5, 31.37], [4.31, 1.17, 30.13], [4.31, 5.92, 41.4], [2.53, 6.26, 39.3], [7.86, 0.45, 38.08], [4.3, 5.92, 36.84], [2.53, 6.26, 34.71], [4.28, 5.92, 32.56], [7.86, 0.46, 31.37], [2.53, 6.28, 30.09], [-1.02, 6.95, 41.4], [1.34, 0.11, 39.3], [2.53, 1.48, 38.08], [-1.03, 6.95, 36.84], [1.35, 0.11, 34.71], [-1.02, 6.96, 32.57], [2.53, 1.49, 31.38], [1.34, 0.1, 30.23], [1.35, 4.9, 41.4], [-0.43, 5.24, 39.3], [0.75, 6.6, 38.08], [1.34, 4.89, 36.84], [-0.43, 5.24, 34.71], [1.37, 4.9, 32.56], [0.75, 6.61, 31.36], [-0.4, 5.22, 30.23], [3.72, 2.85, 41.4], [1.94, 3.19, 39.3], [3.12, 4.55, 38.08], [3.71, 2.84, 36.84], [1.94, 3.18, 34.71], [3.72, 2.85, 32.56], [3.14, 4.54, 31.32], [1.95, 3.2, 30.12], [-1.61, 3.87, 41.4], [4.9, 4.21, 39.3], [-2.21, 5.58, 38.08], [-1.62, 3.87, 36.84], [4.9, 4.21, 34.71], [-1.63, 3.87, 32.57], [-2.21, 5.57, 31.39], [4.91, 4.23, 30.09]], "relaxed_positions_A": [[2.06, 1.18, 6.6], [2.07, 5.98, 7.41], [4.05, 2.34, 7.56], [-2.07, 6.07, 7.59], [0.08, 2.34, 7.58], [3.98, 7.07, 8.53], [6.21, 3.57, 8.22], [0.17, 7.08, 8.53], [2.07, 3.78, 8.52], [4.14, 7.18, 11.04], [6.22, 3.59, 10.83], [0.0, 7.18, 11.03], [2.07, 3.6, 11.03], [2.07, 1.2, 11.81], [0.0, 4.79, 11.81], [6.22, 1.2, 11.81], [4.15, 4.79, 11.81], [2.07, 1.2, 14.35], [0.0, 4.79, 14.35], [6.22, 1.2, 14.35], [4.15, 4.79, 14.35], [4.15, 2.39, 15.2], [2.07, 5.98, 15.2], [0.0, 2.39, 15.2], [-2.07, 5.98, 15.2], [4.15, 2.39, 17.73], [2.07, 5.98, 17.73], [0.0, 2.39, 17.73], [-2.07, 5.98, 17.73], [-2.07, 3.59, 18.58], [0.0, 0.0, 18.58], [2.07, 3.59, 18.58], [4.15, 0.0, 18.58], [-2.07, 3.59, 21.12], [0.0, 0.0, 21.12], [2.07, 3.59, 21.12], [4.15, 0.0, 21.12], [0.0, 4.79, 21.97], [2.07, 1.2, 21.97], [4.15, 4.79, 21.97], [6.22, 1.2, 21.97], [0.04, 4.8, 24.42], [1.91, 1.15, 24.45], [4.19, 4.75, 24.58], [6.1, 1.24, 24.55], [2.1, 6.0, 25.09], [3.93, 2.33, 25.32], [-2.0, 5.94, 25.53], [-0.09, 2.48, 25.46], [1.28, 4.9, 28.51], [3.72, 2.83, 28.48], [4.36, 5.97, 28.54], [6.09, 0.82, 28.54], [-1.36, 3.87, 27.73], [-1.11, 6.91, 27.9], [0.74, 1.73, 27.91], [0.77, 1.82, 41.49], [-1.02, 2.16, 39.39], [0.17, 3.53, 38.17], [0.76, 1.82, 36.93], [-1.02, 2.16, 34.8], [0.77, 1.84, 32.65], [0.16, 3.53, 31.48], [-1.06, 2.15, 30.3], [6.1, 0.79, 41.49], [4.31, 1.14, 39.39], [5.5, 2.5, 38.17], [6.08, 0.79, 36.93], [4.31, 1.13, 34.8], [6.1, 0.76, 32.65], [5.49, 2.5, 31.46], [4.3, 1.16, 30.24], [4.32, 5.92, 41.49], [2.53, 6.26, 39.39], [7.86, 0.45, 38.17], [4.31, 5.92, 36.93], [2.54, 6.26, 34.8], [4.3, 5.91, 32.64], [7.87, 0.46, 31.46], [2.54, 6.28, 30.2], [-1.01, 6.95, 41.49], [1.35, 0.11, 39.39], [2.54, 1.48, 38.17], [-1.02, 6.95, 36.93], [1.35, 0.11, 34.8], [-1.01, 6.95, 32.66], [2.53, 1.48, 31.46], [1.34, 0.1, 30.3], [1.36, 4.9, 41.49], [-0.43, 5.24, 39.39], [0.76, 6.61, 38.17], [1.35, 4.89, 36.93], [-0.43, 5.24, 34.8], [1.38, 4.9, 32.64], [0.75, 6.6, 31.45], [-0.41, 5.2, 30.31], [3.73, 2.85, 41.49], [1.94, 3.19, 39.39], [3.13, 4.55, 38.17], [3.72, 2.84, 36.93], [1.94, 3.18, 34.8], [3.72, 2.84, 32.65], [3.15, 4.53, 31.42], [1.93, 3.22, 30.22], [-1.6, 3.87, 41.49], [4.9, 4.21, 39.39], [-2.2, 5.58, 38.17], [-1.61, 3.87, 36.93], [4.9, 4.21, 34.8], [-1.63, 3.86, 32.66], [-2.2, 5.58, 31.47], [4.91, 4.23, 30.22]], "largest_force_eV_per_A": 0.065}, "notes_on_the_results": {"warnings": ["CdS's bare levels, and so the dipole, are those of its partly filled plane, and may be far from a real surface's. So may the line-up, where the crystals hardly bond.", "The Fermi level has reached r²SCAN's own conduction band, whose carriers hold it back, so the barriers are less sure. The edges are read just behind the relaxed atoms.", "The joined cell has rearranged, moving an atom of S in CdS by 2.8 Å, and another search could end elsewhere.", "Alone, the slab of CdS has rearranged, moving an atom of Cd by 2.6 Å. Its bare levels are that slab's, and the work is measured against it."]}, "run_times": ["structure search with the learned potential PET-MAD and D3 (112 atoms): 261 s on 16 vCPUs (AMD EPYC).", "r²SCAN+rVV10 potentials and edges of a bulk crystal in our DFT code (2 atoms): 13 s on 16 vCPUs (Intel Xeon).", "HSE06 band edges of a bulk crystal in our DFT code (2 atoms): 7 s on 16 vCPUs (Intel Xeon).", "r²SCAN+rVV10 relaxation of a slab in our DFT code, 5 runs (56 to 112 atoms): 44 to 413 s each on 16 vCPUs (Intel Xeon).", "r²SCAN+rVV10 single point of a slab in our DFT code, 2 runs (112 atoms): 375 to 382 s each on 60 vCPUs (AMD EPYC, Intel Xeon).", "r²SCAN+rVV10 single point of a slab in our DFT code, 3 runs (56 atoms): 121 to 463 s each on 16 vCPUs (Intel Xeon)."]}